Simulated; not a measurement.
{"material": "amorphous Mg₄₃Si₃₁Al₂₆ oxide", "family": "silicate, aluminate and oxynitride glasses", "design": {"Al": 26, "Mg": 43, "Sr": 0, "La": 0, "Y": 0, "Sc": 0, "Ta": 0, "Ti": 0, "nitrogen": 0}, "nominal_atomic_percent": {"Mg": 17.62, "Si": 12.71, "Al": 10.66, "O": 59.02}, "method": "One small cell of this glass, which a learned potential quenched from the melt. r²SCAN in the DFT code relaxed the atoms without spin, in a cell whose volume the potential had set, and HSE06 was run on the result. A gap lies between a cell's highest filled and lowest empty levels at Γ, so tail and defect states count. The formation energy is from the elements' crystals and O₂ and N₂ molecules, with no correction. The quench is many orders of magnitude faster than any real melt's, and the glass has no hydrogen or pores, so a deposited film may be denser or lighter. This composition may crystallise or unmix when it is really melted.", "check_against_measurements": "None of these values has been checked against measurements.", "atoms_in_the_cell": {"Al": 8, "Mg": 14, "O": 46, "Si": 10}, "shows_crystalline_order": false, "formation_energy_ev_per_atom": -2.972, "r2scan_gap_ev": 4.063, "hse06_gap_ev": 5.155, "relaxation": {"converged": true, "steps": 4, "energy_change_ev": -0.051, "largest_force_left_ev_per_angstrom": 0.046}, "structure_from_the_learned_potential": {"cubic_cell_side_angstrom": 9.871, "positions_angstrom": {"Al": [[9.477, 0.327, 7.365], [8.96, 4.118, 9.306], [6.594, 2.088, 2.469], [3.138, 9.148, 4.354], [7.892, 0.399, 4.814], [3.073, 5.603, 1.582], [3.498, 7.892, 9.267], [1.498, 5.776, 8.707]], "Mg": [[4.004, 4.18, 7.364], [3.604, 7.216, 6.471], [7.948, 6.656, 5.97], [8.515, 6.841, 0.549], [8.906, 7.933, 3.307], [5.815, 4.496, 4.472], [3.574, 2.063, 3.053], [7.221, 1.452, 8.19], [0.923, 2.94, 1.68], [2.036, 1.982, 5.539], [1.625, 2.55, 8.427], [5.824, 5.756, 9.044], [0.078, 4.82, 4.515], [5.206, 1.672, 5.702]], "O": [[5.982, 3.506, 6.26], [5.001, 3.896, 9.228], [2.003, 9.183, 2.995], [4.575, 8.211, 4.86], [7.377, 8.545, 4.822], [3.786, 5.431, 5.716], [8.854, 8.623, 1.348], [8.746, 0.392, 9.024], [0.924, 1.372, 7.042], [0.367, 0.848, 1.422], [9.421, 0.07, 3.867], [2.968, 3.788, 1.242], [2.111, 8.428, 5.555], [8.066, 0.9, 6.457], [6.397, 6.299, 4.696], [2.475, 5.64, 3.249], [6.646, 7.177, 0.239], [8.392, 4.566, 5.658], [6.577, 1.314, 4.074], [4.394, 8.515, 0.741], [0.314, 3.023, 9.75], [1.625, 6.765, 7.258], [7.81, 4.509, 0.685], [9.568, 8.514, 6.915], [4.763, 6.047, 1.593], [5.001, 2.239, 1.639], [1.588, 1.878, 3.31], [9.661, 5.743, 9.148], [2.286, 4.326, 8.251], [6.067, 8.128, 2.69], [7.618, 1.24, 1.336], [3.432, 1.758, 9.49], [2.355, 6.602, 0.223], [9.538, 3.945, 2.763], [4.334, 6.763, 8.214], [1.699, 3.918, 5.11], [6.92, 3.793, 2.966], [7.974, 3.293, 8.061], [4.117, 3.635, 3.999], [5.483, 0.832, 7.735], [7.046, 5.664, 7.502], [9.823, 6.845, 5.013], [3.668, 0.906, 4.628], [3.478, 2.088, 6.996], [8.39, 6.218, 2.528], [3.202, 9.335, 8.23]], "Si": [[7.362, 4.202, 6.84], [8.804, 0.271, 0.793], [0.829, 7.654, 6.162], [3.916, 0.916, 8.11], [5.489, 7.497, 1.306], [2.982, 4.711, 4.508], [8.151, 4.636, 2.274], [0.87, 0.455, 2.943], [6.018, 7.779, 4.254], [4.19, 3.01, 0.417]]}}, "structure_relaxed_by_dft": {"cubic_cell_side_angstrom": 9.871, "positions_angstrom": {"Al": [[9.478, 0.316, 7.363], [8.952, 4.115, 9.312], [6.603, 2.089, 2.461], [3.141, 9.137, 4.354], [7.893, 0.394, 4.801], [3.076, 5.618, 1.582], [3.504, 7.901, 9.26], [1.499, 5.77, 8.704]], "Mg": [[3.995, 4.183, 7.36], [3.607, 7.196, 6.474], [7.95, 6.646, 5.975], [8.508, 6.844, 0.541], [8.921, 7.916, 3.302], [5.811, 4.498, 4.475], [3.571, 2.054, 3.044], [7.22, 1.449, 8.191], [0.92, 2.942, 1.678], [2.034, 1.986, 5.555], [1.603, 2.568, 8.414], [5.827, 5.762, 9.055], [0.073, 4.802, 4.53], [5.192, 1.684, 5.725]], "O": [[5.976, 3.513, 6.264], [4.986, 3.913, 9.224], [2.002, 9.177, 2.998], [4.582, 8.204, 4.854], [7.391, 8.537, 4.807], [3.801, 5.421, 5.701], [8.865, 8.621, 1.352], [8.753, 0.391, 9.027], [0.908, 1.369, 7.038], [0.379, 0.851, 1.422], [9.43, 0.072, 3.858], [2.965, 3.795, 1.256], [2.115, 8.426, 5.56], [8.067, 0.889, 6.448], [6.397, 6.298, 4.698], [2.48, 5.623, 3.253], [6.643, 7.191, 0.231], [8.381, 4.557, 5.666], [6.572, 1.313, 4.071], [4.388, 8.535, 0.737], [0.306, 3.021, 9.754], [1.629, 6.766, 7.259], [7.802, 4.525, 0.682], [9.567, 8.507, 6.909], [4.76, 6.064, 1.586], [5.005, 2.245, 1.632], [1.589, 1.874, 3.314], [9.662, 5.736, 9.148], [2.284, 4.329, 8.236], [6.072, 8.134, 2.681], [7.634, 1.236, 1.342], [3.41, 1.775, 9.496], [2.363, 6.607, 0.212], [9.541, 3.953, 2.756], [4.34, 6.772, 8.217], [1.705, 3.918, 5.121], [6.935, 3.789, 2.977], [7.965, 3.288, 8.064], [4.116, 3.605, 4.018], [5.478, 0.842, 7.75], [7.035, 5.662, 7.502], [9.829, 6.841, 5.016], [3.666, 0.898, 4.633], [3.472, 2.091, 7.002], [8.381, 6.214, 2.53], [3.203, 9.349, 8.228]], "Si": [[7.353, 4.203, 6.851], [8.817, 0.268, 0.795], [0.834, 7.649, 6.167], [3.913, 0.932, 8.122], [5.487, 7.509, 1.299], [2.987, 4.693, 4.507], [8.152, 4.635, 2.263], [0.882, 0.457, 2.937], [6.025, 7.775, 4.246], [4.18, 3.023, 0.414]]}}, "run_times": ["a learned potential's quench at 7 K/ps in LAMMPS, 4 melts to a run, 4 runs (398 to 400 atoms): 4,101 to 4,586 s each on 4 vCPUs (AMD EPYC).", "a learned potential's quench of 6 small cells in LAMMPS (78 atoms): 220 s on 4 vCPUs (AMD EPYC).", "r²SCAN relaxation, 6 runs (78 to 83 atoms): 15 to 30 s each on 16 vCPUs (AMD EPYC, Intel Xeon).", "r²SCAN single point, 6 runs (78 to 83 atoms): 6 to 9 s each on 16 vCPUs (AMD EPYC, Intel Xeon).", "HSE06 single point, 6 runs (78 to 83 atoms): 14 to 29 s each on 16 vCPUs (AMD EPYC, Intel Xeon)."]}